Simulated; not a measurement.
{"material": "P6₃/mmc Mg₃BN₃(10-10) on Pnma MoO₃(100)", "family": "junctions of semiconductors and insulators", "design": {"substrate": "MoO3", "film": "Mg3BN3", "fit": 1}, "method": "One abrupt interface between two stoichiometric slabs in vacuum, at 0 K, with the film strained to the substrate. Indices are on the axes of each space group's standard setting. Each crystal was relaxed beforehand in r²SCAN+rVV10 in VASP. The learned potential PET-MAD ranked its faces and endings, and with D3 chose the arrangement, and but for magnetic metals and some other magnets set the film's thinning and inner displacements and each slab's far face, which DFT holds as they are. r²SCAN+rVV10 in our DFT code (PAW, 480 eV, dipole correction) relaxed up to 6 Å on each side of the interface, and the same atoms of each slab alone, for up to three pairs of endings. The values are those of the pair with the highest work of separation less the cost of its two cuts, which is the potential's less what the bare slabs gain in DFT. Band edges are those of the unstrained bulk crystals in HSE06, plus any spin–orbit shift from r²SCAN in VASP, lined up by the atoms' potentials in each slab's middle, and followed to the interface along any field there.", "check_against_measurements": {"summary": "The valence offsets were compared with published measurements on 103 pairs, whatever face was measured, and the conduction offsets on 40, many of them derived from measured gaps. They were 0.91 and 0.93 eV off (root mean square). Half of the valence offsets were within 0.38 eV, but 19 missed by over 1 eV, and the worst by 3.9 eV. Sorted afterwards, those with a face that is said to be made neutral by a partly filled plane, or with a warning of a field, did no better than predicting no change, and those with a gap of over 6 eV were about 1.2 eV off. The work and the dipole are unchecked. About a fifth of the library was added after this comparison: most of its magnets, ordered alloys and semimetals, every crystal of over 24 atoms, and those with Pr, Nd or a noble gas.", "properties": {"valence offset": {"bar": "missed, with a mean error in a change of 0.92 eV, against a bar of 0.35 and 1.76 for predicting no change", "least_change_taken_as_resolved": "0.95 eV"}, "conduction offset": {"bar": "missed, with a mean error in a change of 0.70 eV, against a bar of 0.35 and 1.42 for predicting no change", "least_change_taken_as_resolved": "0.95 eV"}}}, "warnings": ["Nothing tests how far the two crystals would react in time, or whether this interface could be grown. Other faces, endings or oxygen contents can give very different values."], "caution": "Some of these results are doubtful; see the notes after them.", "substrate": {"formula": "MoO3", "space_group": "Pnma", "lattice_lengths_A": [13.616, 3.687, 3.901], "face": "(100)", "cells_in_the_ending": 1, "outer_planes_before_relaxing": "O, MoO at 1.8 Å, O at 2.2 Å", "on_the_relaxed_bare_face": "each element's outermost atom lies at a depth of 0.0 Å for O and 1.7 Å for Mo", "hse06_gap_eV": 3.2, "r2scan_rvv10_gap_without_spin_orbit_coupling_eV": 2.25, "spin_orbit_coupling_included": true, "bare_ionisation_energy_eV": 9.53, "bare_electron_affinity_eV": 6.32}, "film": {"formula": "Mg3BN3", "space_group": "P6_3/mmc", "lattice_lengths_A": [3.521, 3.521, 15.99], "face": "(10-10)", "cells_in_the_ending": 1, "outer_planes_before_relaxing": "Mg₂N, Mg₂B₂N₄ at 1.0 Å, Mg₂N at 2.0 Å", "on_the_relaxed_bare_face": "each element's outermost atom lies at a depth of 0.0 Å for N, 0.0 Å for Mg and 0.8 Å for B", "note": "The lattice lengths are the unstrained crystal's, and the bare levels the strained film's.", "hse06_gap_eV": 2.58, "r2scan_rvv10_gap_without_spin_orbit_coupling_eV": 1.81, "spin_orbit_coupling_included": false, "bare_ionisation_energy_eV": 4.81, "bare_electron_affinity_eV": 2.23}, "fit": "1 cell of Mg₃BN₃(10-10) on 4 of MoO₃(100), with [1-210] along [010], in 57.5 Å² and 180 atoms; the film is strained by +4.7% and −2.4% in the plane and −1.5% along its normal", "values": {"valence_offset_eV": 2.35, "conduction_offset_eV": 1.73, "work_of_separation_J_per_m2": 0.74, "shortest_distance_across_A": 2.04, "interface_dipole_eV": -2.37, "alignment": "staggered (type II), with the lower conduction edge in MoO₃ and the higher valence edge in Mg₃BN₃"}, "standard_errors": {}, "definitions": {"valence_offset_eV": "The film's valence edge less the substrate's.", "conduction_offset_eV": "The film's conduction edge less the substrate's.", "work_of_separation_J_per_m2": "The energy to part the interface into two relaxed slabs, with the film still strained.", "shortest_distance_across_A": "The shortest distance between an atom of the substrate and one of the film.", "interface_dipole_eV": "How far joining raises the film's levels against the substrate's, from where a common vacuum level puts them."}, "search": ["the learned potential PET-MAD, with D3's dispersion, relaxed 32 placings, and has a work of separation of 0.99 J/m² for this one", "MoO₃ ends, before relaxing and in one cell of its face, in O, MoO at 1.8 Å, O at 2.2 Å", "Mg₃BN₃ ends, before relaxing and in one cell of its face, in Mg₂N, Mg₂B₂N₄ at 1.0 Å, Mg₂N at 2.0 Å"], "other_endings": [], "bonding": "shortest distance across 2.04 Å (Mg–O, the film's atom first); contacts within 1.17 times their covalent radii and 0.7 Å of both atoms' shortest: Mg–O 7.0 per nm² at 2.04–2.36 Å", "structure": {"cell_A": [[3.687, 0.0, 0.0], [0.0, 15.606, 0.0], [0.0, 0.0, 51.2]], "symbols": "O Mo O O O O Mo O O Mo O O O O Mo O O Mo O O O O Mo O O Mo O O O O Mo O O Mo O O O O Mo O O Mo O O O O Mo O O Mo O O O O Mo O O Mo O O O O Mo O O Mo O O O O Mo O O Mo O O O O Mo O O Mo O O O O Mo O O Mo O O O O Mo O Mg Mg N Mg Mg B B N N N N Mg Mg N Mg Mg N Mg Mg B B N N N N Mg Mg N Mg Mg N Mg Mg B B N N N N Mg Mg N Mg Mg N Mg Mg B B N N N N Mg Mg N Mg Mg N Mg Mg B B N N N N Mg Mg N Mg Mg N Mg Mg B B N N N N Mg Mg N", "substrate_atoms": 96, "positions_from_the_learned_potential_A": [[0.92, 0.11, 6.57], [0.92, 0.28, 8.22], [0.92, 2.02, 8.44], [2.76, 15.59, 8.76], [0.92, 3.9, 10.6], [2.76, 1.88, 10.9], [2.76, 3.61, 11.13], [2.77, 3.77, 12.79], [0.92, 1.82, 13.39], [0.92, 1.65, 15.05], [0.92, 3.82, 15.28], [2.77, 1.95, 15.58], [0.92, 1.95, 17.41], [2.77, 0.08, 17.71], [2.77, 2.25, 17.94], [2.77, 2.08, 19.6], [0.92, 0.13, 20.2], [0.94, 0.31, 21.84], [0.92, 2.05, 22.1], [2.79, 0.06, 22.45], [0.84, 3.85, 24.39], [2.75, 1.85, 24.81], [2.62, 3.6, 24.92], [2.45, 3.79, 26.62], [0.92, 4.01, 6.57], [0.92, 4.18, 8.22], [0.92, 5.92, 8.44], [2.76, 3.89, 8.76], [0.92, 7.8, 10.6], [2.76, 5.78, 10.9], [2.76, 7.51, 11.13], [2.77, 7.67, 12.79], [0.92, 5.72, 13.39], [0.92, 5.55, 15.05], [0.92, 7.72, 15.28], [2.77, 5.85, 15.58], [0.92, 5.85, 17.41], [2.77, 3.98, 17.71], [2.77, 6.15, 17.94], [2.77, 5.99, 19.6], [0.92, 4.04, 20.2], [0.89, 4.18, 21.86], [0.91, 5.92, 22.12], [2.73, 3.91, 22.48], [0.96, 7.8, 24.27], [2.75, 5.79, 24.71], [2.82, 7.53, 24.75], [2.93, 7.83, 26.46], [0.92, 7.92, 6.57], [0.92, 8.09, 8.22], [0.92, 9.82, 8.44], [2.76, 7.79, 8.76], [0.92, 11.71, 10.6], [2.76, 9.68, 10.9], [2.76, 11.41, 11.13], [2.77, 11.57, 12.79], [0.92, 9.62, 13.39], [0.92, 9.45, 15.05], [0.92, 11.62, 15.28], [2.77, 9.75, 15.58], [0.92, 9.75, 17.41], [2.77, 7.89, 17.71], [2.77, 10.05, 17.94], [2.77, 9.89, 19.6], [0.92, 7.94, 20.2], [0.94, 8.07, 21.86], [0.93, 9.81, 22.09], [2.78, 7.8, 22.5], [0.92, 11.71, 24.12], [2.77, 9.72, 24.67], [2.78, 11.46, 24.54], [2.73, 12.0, 26.21], [0.92, 11.82, 6.57], [0.92, 11.99, 8.22], [0.92, 13.72, 8.44], [2.76, 11.69, 8.76], [0.92, 0.0, 10.6], [2.76, 13.58, 10.9], [2.76, 15.31, 11.13], [2.77, 15.47, 12.79], [0.92, 13.52, 13.39], [0.92, 13.36, 15.05], [0.92, 15.52, 15.28], [2.77, 13.65, 15.58], [0.92, 13.66, 17.41], [2.77, 11.79, 17.71], [2.77, 13.95, 17.94], [2.77, 13.79, 19.6], [0.92, 11.84, 20.2], [0.92, 12.0, 21.84], [0.93, 13.74, 22.08], [2.77, 11.67, 22.4], [0.96, 0.03, 24.38], [2.78, 13.63, 24.27], [2.84, 15.28, 24.79], [2.95, 15.01, 26.49], [1.42, 5.46, 44.63], [1.41, 1.55, 44.63], [1.41, 3.5, 44.63], [3.26, 11.31, 43.56], [3.26, 3.5, 43.8], [3.26, 7.55, 43.85], [3.26, 15.07, 43.85], [3.26, 8.86, 43.7], [3.26, 6.19, 43.91], [3.26, 0.82, 43.9], [3.26, 13.75, 43.7], [1.42, 9.29, 42.84], [1.42, 13.32, 42.84], [1.42, 11.31, 42.83], [3.26, 5.53, 41.79], [3.26, 1.49, 41.78], [3.26, 3.51, 41.75], [1.42, 11.31, 40.75], [1.42, 3.51, 40.82], [1.42, 7.42, 40.79], [1.42, 15.2, 40.79], [1.42, 8.76, 40.76], [1.42, 6.09, 40.82], [1.42, 0.93, 40.81], [1.42, 13.87, 40.77], [3.26, 9.32, 39.85], [3.26, 13.3, 39.85], [3.26, 11.31, 39.84], [1.42, 5.5, 38.75], [1.42, 1.52, 38.75], [1.42, 3.51, 38.76], [3.26, 11.31, 37.78], [3.26, 3.51, 37.81], [3.26, 7.41, 37.8], [3.26, 15.21, 37.8], [3.26, 8.75, 37.8], [3.26, 6.08, 37.8], [3.26, 0.94, 37.79], [3.26, 13.88, 37.81], [1.42, 9.32, 36.84], [1.42, 13.3, 36.85], [1.42, 11.31, 36.84], [3.26, 5.5, 35.75], [3.26, 1.52, 35.74], [3.26, 3.51, 35.76], [1.42, 11.31, 34.78], [1.42, 3.51, 34.81], [1.42, 7.41, 34.8], [1.42, 15.21, 34.79], [1.42, 8.75, 34.8], [1.42, 6.08, 34.79], [1.42, 0.94, 34.79], [1.42, 13.88, 34.8], [3.26, 9.32, 33.84], [3.26, 13.3, 33.85], [3.26, 11.31, 33.83], [1.46, 5.48, 32.71], [1.46, 1.51, 32.74], [1.46, 3.5, 32.74], [3.22, 11.28, 31.8], [3.31, 3.39, 31.75], [3.26, 7.44, 31.82], [3.26, 15.27, 31.81], [3.22, 8.77, 31.81], [3.31, 6.11, 31.83], [3.3, 1.0, 31.85], [3.23, 13.93, 31.81], [1.38, 9.29, 30.82], [1.38, 13.36, 30.87], [1.38, 11.32, 30.92], [3.37, 5.49, 29.79], [3.35, 1.45, 29.64], [3.39, 3.47, 29.65], [1.38, 11.45, 28.9], [1.56, 3.74, 28.74], [1.44, 7.22, 28.85], [1.42, 15.01, 28.85], [1.34, 8.56, 28.87], [1.52, 5.91, 28.95], [1.5, 0.68, 29.13], [1.34, 13.66, 28.71], [3.19, 9.14, 27.99], [3.19, 13.26, 27.72], [3.22, 11.15, 28.22]], "relaxed_positions_A": [[0.92, 0.11, 6.57], [0.92, 0.28, 8.22], [0.92, 2.02, 8.44], [2.76, 15.59, 8.76], [0.92, 3.9, 10.6], [2.76, 1.88, 10.9], [2.76, 3.61, 11.13], [2.77, 3.77, 12.79], [0.92, 1.82, 13.39], [0.92, 1.65, 15.05], [0.92, 3.82, 15.28], [2.77, 1.95, 15.58], [0.92, 1.95, 17.41], [2.77, 0.08, 17.71], [2.77, 2.25, 17.94], [2.77, 2.08, 19.6], [0.92, 0.13, 20.2], [0.94, 0.31, 21.86], [0.92, 2.06, 22.08], [2.78, 0.08, 22.4], [0.85, 3.83, 24.32], [2.76, 1.86, 24.77], [2.66, 3.66, 24.88], [2.49, 3.81, 26.57], [0.92, 4.01, 6.57], [0.92, 4.18, 8.22], [0.92, 5.92, 8.44], [2.76, 3.89, 8.76], [0.92, 7.8, 10.6], [2.76, 5.78, 10.9], [2.76, 7.51, 11.13], [2.77, 7.67, 12.79], [0.92, 5.72, 13.39], [0.92, 5.55, 15.05], [0.92, 7.72, 15.28], [2.77, 5.85, 15.58], [0.92, 5.85, 17.41], [2.77, 3.98, 17.71], [2.77, 6.15, 17.94], [2.77, 5.99, 19.6], [0.92, 4.04, 20.2], [0.89, 4.18, 21.87], [0.91, 5.93, 22.1], [2.73, 3.94, 22.47], [0.95, 7.78, 24.24], [2.75, 5.82, 24.71], [2.81, 7.59, 24.76], [2.95, 7.84, 26.46], [0.92, 7.92, 6.57], [0.92, 8.09, 8.22], [0.92, 9.82, 8.44], [2.76, 7.79, 8.76], [0.92, 11.71, 10.6], [2.76, 9.68, 10.9], [2.76, 11.41, 11.13], [2.77, 11.57, 12.79], [0.92, 9.62, 13.39], [0.92, 9.45, 15.05], [0.92, 11.62, 15.28], [2.77, 9.75, 15.58], [0.92, 9.75, 17.41], [2.77, 7.89, 17.71], [2.77, 10.05, 17.94], [2.77, 9.89, 19.6], [0.92, 7.94, 20.2], [0.94, 8.08, 21.86], [0.92, 9.82, 22.07], [2.78, 7.84, 22.47], [0.89, 11.67, 24.08], [2.75, 9.77, 24.7], [2.73, 11.55, 24.57], [2.66, 12.08, 26.22], [0.92, 11.82, 6.57], [0.92, 11.99, 8.22], [0.92, 13.72, 8.44], [2.76, 11.69, 8.76], [0.92, 0.0, 10.6], [2.76, 13.58, 10.9], [2.76, 15.31, 11.13], [2.77, 15.47, 12.79], [0.92, 13.52, 13.39], [0.92, 13.36, 15.05], [0.92, 15.52, 15.28], [2.77, 13.65, 15.58], [0.92, 13.66, 17.41], [2.77, 11.79, 17.71], [2.77, 13.95, 17.94], [2.77, 13.79, 19.6], [0.92, 11.84, 20.2], [0.91, 12.01, 21.85], [0.92, 13.75, 22.06], [2.75, 11.71, 22.38], [0.96, 0.0, 24.22], [2.77, 13.65, 24.25], [2.83, 15.36, 24.74], [2.97, 15.06, 26.43], [1.43, 5.47, 44.64], [1.43, 1.57, 44.64], [1.43, 3.52, 44.65], [3.27, 11.32, 43.57], [3.27, 3.52, 43.82], [3.27, 7.57, 43.86], [3.27, 15.08, 43.86], [3.27, 8.88, 43.71], [3.27, 6.21, 43.92], [3.27, 0.84, 43.92], [3.27, 13.77, 43.71], [1.43, 9.31, 42.85], [1.43, 13.34, 42.85], [1.43, 11.32, 42.84], [3.27, 5.54, 41.8], [3.27, 1.51, 41.8], [3.27, 3.52, 41.76], [1.43, 11.32, 40.77], [1.43, 3.52, 40.83], [1.43, 7.44, 40.8], [1.43, 15.21, 40.8], [1.43, 8.77, 40.77], [1.43, 6.1, 40.83], [1.43, 0.95, 40.83], [1.43, 13.88, 40.78], [3.27, 9.34, 39.86], [3.27, 13.31, 39.87], [3.27, 11.33, 39.85], [1.43, 5.51, 38.76], [1.43, 1.54, 38.76], [1.43, 3.52, 38.77], [3.27, 11.33, 37.8], [3.27, 3.52, 37.83], [3.27, 7.42, 37.81], [3.27, 15.23, 37.81], [3.27, 8.76, 37.81], [3.27, 6.09, 37.81], [3.27, 0.96, 37.81], [3.27, 13.89, 37.82], [1.43, 9.34, 36.86], [1.43, 13.31, 36.86], [1.43, 11.33, 36.85], [3.27, 5.51, 35.76], [3.27, 1.54, 35.76], [3.27, 3.52, 35.77], [1.43, 11.33, 34.79], [1.43, 3.52, 34.82], [1.43, 7.42, 34.81], [1.43, 15.23, 34.81], [1.43, 8.76, 34.81], [1.43, 6.09, 34.81], [1.43, 0.96, 34.8], [1.43, 13.89, 34.81], [3.27, 9.34, 33.85], [3.27, 13.31, 33.86], [3.27, 11.33, 33.85], [1.48, 5.51, 32.73], [1.47, 1.51, 32.75], [1.48, 3.51, 32.75], [3.24, 11.28, 31.8], [3.33, 3.39, 31.77], [3.28, 7.47, 31.83], [3.28, 15.29, 31.83], [3.24, 8.81, 31.82], [3.33, 6.14, 31.86], [3.32, 1.01, 31.86], [3.24, 13.94, 31.82], [1.4, 9.29, 30.82], [1.39, 13.39, 30.87], [1.39, 11.34, 30.91], [3.38, 5.51, 29.82], [3.36, 1.46, 29.65], [3.41, 3.49, 29.67], [1.43, 11.5, 28.88], [1.58, 3.74, 28.75], [1.46, 7.22, 28.87], [1.44, 15.06, 28.85], [1.38, 8.57, 28.88], [1.54, 5.91, 28.97], [1.52, 0.75, 29.09], [1.37, 13.71, 28.72], [3.23, 9.15, 28.02], [3.22, 13.33, 27.73], [3.28, 11.18, 28.21]], "largest_force_eV_per_A": 0.054}, "notes_on_the_results": {"warnings": ["The slab of Mg₃BN₃ carries a field, by which its levels are put 0.20 eV higher at the interface than in its middle. The values are less sure for that.", "The joined cell has next to no gap in r²SCAN, so the offsets depend on how the states there are filled."]}, "run_times": ["structure search with the learned potential PET-MAD and D3 (180 atoms): 457 s on 16 vCPUs (Intel Xeon).", "r²SCAN+rVV10 potentials and edges of a bulk crystal in our DFT code, 2 runs (14 to 16 atoms): 5 to 6 s each on 16 vCPUs (AMD EPYC).", "HSE06 band edges of a bulk crystal in our DFT code, 2 runs (14 to 16 atoms): 7 to 13 s each on 16 vCPUs (AMD EPYC, Intel Xeon).", "r²SCAN+rVV10 relaxation of a slab in our DFT code, 3 runs (84 to 180 atoms): 99 to 1,755 s each on 16 vCPUs (Intel Xeon).", "r²SCAN+rVV10 single point of a slab in our DFT code, 3 runs (84 to 180 atoms): 65 to 331 s each on 16 vCPUs (AMD EPYC, Intel Xeon)."]}